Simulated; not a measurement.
{"series": "The midpoint of the slip by 1/6[1 1 -2] on (1 1 1) in fcc Au(1−x)In(x)", "what_changes": "the composition", "about": "These values are gathered from the members' own records, and the series may have further members that aren't given here. A pair of members is compared in the methods that have both. The methods disagree on it if two put it in opposite orders, each by more than any stated margin, and it's otherwise too close to tell if one is within that margin. Signs are counted likewise. A percentage is null where the mean size is within the margin. Agreement between methods doesn't show that they're right.", "quantities": [{"quantity": "the fault's energy, in mJ/m²", "methods_and_checks": ["r²SCAN relaxed a member in the DFT code, with plane waves and PAW, and any other functional is a single point on that structure, scaled to its own volume but for HSE06 and TASK. The energy of slip hasn't been checked against measurements."], "members": [{"member": "x = 0", "r2SCAN": 72.0, "PBEsol": 90.1, "RPBE": 62.4}, {"member": "x = 0.083", "note": "Its 3 quasirandom cells span 0.8 mJ/m².", "r2SCAN": 51.3, "PBEsol": 60.4, "RPBE": 42.5}], "agreement": {"margin": 3.0, "all methods": {"on_each_member's_sign": {"agree": 2, "disagree": 0}, "on_each_pair's_order": {"agree": 1, "disagree": 0}}, "PBEsol against r2SCAN": {"on_each_member's_sign": {"agree": 2, "disagree": 0}, "on_each_pair's_order": {"agree": 1, "disagree": 0}, "mean_difference": 13.6, "mean_absolute_difference_as_percent_of_the_mean_size": 22.1, "mean_absolute_difference_in_changes_between_members_as_percent_of_their_mean_size": 43.5}, "RPBE against r2SCAN": {"on_each_member's_sign": {"agree": 2, "disagree": 0}, "on_each_pair's_order": {"agree": 1, "disagree": 0}, "mean_difference": -9.2, "mean_absolute_difference_as_percent_of_the_mean_size": 14.9, "mean_absolute_difference_in_changes_between_members_as_percent_of_their_mean_size": 3.9}}}]}